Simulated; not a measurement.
{"material": "C222₁ Y₃TaO₇(010) on Fm-3m MnS(100)", "family": "junctions of semiconductors and insulators", "design": {"substrate": "MnS", "film": "Y3TaO7", "fit": 1}, "method": "One abrupt interface between two stoichiometric slabs in vacuum, at 0 K, with the film strained to the substrate. Indices are on the axes of each space group's standard setting. Each crystal was relaxed beforehand in r²SCAN+rVV10 in VASP. The learned potential PET-MAD ranked its faces and endings, and with D3 chose the arrangement, and but for magnetic metals and some other magnets set the film's thinning and inner displacements and each slab's far face, which DFT holds as they are. r²SCAN+rVV10 in our DFT code (PAW, 480 eV, dipole correction) relaxed up to 6 Å on each side of the interface, and the same atoms of each slab alone, for up to three pairs of endings. The values are those of the pair with the highest work of separation less the cost of its two cuts, which is the potential's less what the bare slabs gain in DFT. Band edges are those of the unstrained bulk crystals in HSE06, plus any spin–orbit shift from r²SCAN in VASP, lined up by the atoms' potentials in each slab's middle, and followed to the interface along any field there.", "check_against_measurements": {"summary": "The valence offsets were compared with published measurements on 103 pairs, whatever face was measured, and the conduction offsets on 40, many of them derived from measured gaps. They were 0.91 and 0.93 eV off (root mean square). Half of the valence offsets were within 0.38 eV, but 19 missed by over 1 eV, and the worst by 3.9 eV. Sorted afterwards, those with a face that is said to be made neutral by a partly filled plane, or with a warning of a field, did no better than predicting no change, and those with a gap of over 6 eV were about 1.2 eV off. The work and the dipole are unchecked. About a fifth of the library was added after this comparison: most of its magnets, ordered alloys and semimetals, every crystal of over 24 atoms, and those with Pr, Nd or a noble gas.", "properties": {"valence offset": {"bar": "missed, with a mean error in a change of 0.92 eV, against a bar of 0.35 and 1.76 for predicting no change", "least_change_taken_as_resolved": "0.95 eV"}, "conduction offset": {"bar": "missed, with a mean error in a change of 0.70 eV, against a bar of 0.35 and 1.42 for predicting no change", "least_change_taken_as_resolved": "0.95 eV"}}}, "known_limit": "Our DFT code often warns that a k-mesh, which is shifted off Γ, lacks the crystal's symmetry. For 107 bulk crystals with that warning, the HSE06 gaps were within 0.1 eV of VASP's. Its effect on the slabs is untested.", "warnings": ["HSE06 can miss a magnet's gap by over 1 eV. It makes those of iron(III)'s and chromium(III)'s oxides too wide, and those of manganese(II)'s compounds too narrow.", "Nothing tests how far the two crystals would react in time, or whether this interface could be grown. Other faces, endings or oxygen contents can give very different values."], "caution": "Some of these results are doubtful; see the notes after them.", "substrate": {"formula": "MnS", "space_group": "Fm-3m", "lattice_lengths_A": [5.145, 5.145, 5.145], "face": "(100)", "cells_in_the_ending": 1, "outer_planes_before_relaxing": "Mn₂S₂, Mn₂S₂ at 2.6 Å", "on_the_relaxed_bare_face": "each element's outermost atom lies at a depth of 0.0 Å for S and 0.2 Å for Mn", "space_group_note": "The group is that without the spins. The cell was relaxed in a magnetic order of lower symmetry.", "hse06_gap_eV": 2.82, "r2scan_rvv10_gap_without_spin_orbit_coupling_eV": 1.64, "spin_orbit_coupling_included": false, "bare_ionisation_energy_eV": 5.33, "bare_electron_affinity_eV": 2.51}, "film": {"formula": "Y3TaO7", "space_group": "C222_1", "lattice_lengths_A": [7.451, 10.467, 7.424], "face": "(010)", "cells_in_the_ending": 1, "outer_planes_before_relaxing": "O, Y₂ at 1.3 Å, O₅ at 2.5 Å (the cut goes through a plane of O₆, and leaves it partly filled, with O)", "on_the_relaxed_bare_face": "each element's outermost atom lies at a depth of 0.0 Å for O, 1.3 Å for Y and 3.5 Å for Ta", "note": "The lattice lengths are the unstrained crystal's, and the bare levels the strained film's.", "hse06_gap_eV": 5.07, "r2scan_rvv10_gap_without_spin_orbit_coupling_eV": 4.06, "spin_orbit_coupling_included": true, "bare_ionisation_energy_eV": 6.91, "bare_electron_affinity_eV": 1.85}, "fit": "1 cell of Y₃TaO₇(010) on 2 of MnS(100), with [001] along [01-1], in 52.9 Å² and 144 atoms; the film is strained by −2.1% and −2.2% in the plane and +1.5% along its normal", "values": {"valence_offset_eV": -1.45, "conduction_offset_eV": 0.79, "work_of_separation_J_per_m2": 0.84, "shortest_distance_across_A": 1.9, "interface_dipole_eV": 0.14, "alignment": "straddling (type I), with the lower conduction edge in MnS and the higher valence edge in MnS"}, "standard_errors": {}, "definitions": {"valence_offset_eV": "The film's valence edge less the substrate's.", "conduction_offset_eV": "The film's conduction edge less the substrate's.", "work_of_separation_J_per_m2": "The energy to part the interface into two relaxed slabs, with the film still strained.", "shortest_distance_across_A": "The shortest distance between an atom of the substrate and one of the film.", "interface_dipole_eV": "How far joining raises the film's levels against the substrate's, from where a common vacuum level puts them."}, "search": ["the learned potential PET-MAD, with D3's dispersion, relaxed 32 placings, and has a work of separation of 0.90 J/m² for this one", "MnS ends, before relaxing and in one cell of its face, in Mn₂S₂, Mn₂S₂ at 2.6 Å", "Y₃TaO₇ ends, before relaxing and in one cell of its face, in O, Y₂ at 1.3 Å, O₅ at 2.5 Å (the cut goes through a plane of O₆, and leaves it partly filled, with O)", "Y₃TaO₇ is chiral, and the search may have laid it in either hand", "the potential has no spin, and was given Mg in place of Mn"], "other_endings": [], "bonding": "shortest distance across 1.90 Å (O–Mn, the film's atom first); contacts within 1.17 times their covalent radii and 0.7 Å of both atoms' shortest: O–Mn 1.9 per nm² at 1.90 Å, Y–S 3.8 per nm² at 3.03–3.06 Å", "magnetism": ["bulk MnS is antiferromagnetic, with 4.3 µB on Mn, which came lowest from 3 collinear starts in VASP's r²SCAN before it was relaxed, by 76 meV for each magnetic atom; longer and non-collinear orders weren't tried, and the real crystal's may differ", "in our DFT code's spheres, which differ from VASP's, its magnetic atoms nearest the interface have 3.7 to 4.3 µB on Mn, against 4.3 µB on Mn at the bare face; inside the slab they have 4.3 µB on Mn", "MnS's cells are counted as magnetic ones, and its slab's moments needn't cancel", "with spins started as in the bulk, the joined cell has 0.0 µB, and its parts 0.0"], "moments_of_the_structures_atoms_bohr_magnetons": [4.29, 0.03, -4.29, -0.03, 4.3, -0.01, -4.3, 0.01, 4.29, 0.0, -4.29, -0.0, 4.29, 0.0, -4.28, 0.0, 4.29, 0.0, -4.29, 0.0, 4.29, -0.02, -4.29, -0.01, 3.71, -0.02, -4.29, 0.02, 4.29, 0.03, -4.29, -0.03, 4.3, -0.01, -4.3, 0.01, 4.29, 0.0, -4.29, -0.0, 4.29, -0.0, -4.28, 0.0, 4.26, -0.0, -4.26, 0.0, 4.29, 0.01, -4.29, -0.01, 4.15, -0.02, -4.2, 0.02, 0.0, -0.0, -0.0, 0.0, 0.0, -0.0, -0.0, 0.0, 0.0, -0.0, -0.0, -0.0, -0.0, 0.0, 0.0, 0.0, 0.0, 0.0, 0.0, 0.0, -0.0, -0.0, -0.0, 0.0, -0.0, 0.0, -0.0, -0.0, -0.0, -0.0, -0.0, -0.0, -0.0, 0.0, 0.0, 0.0, -0.0, -0.0, -0.0, -0.0, 0.0, -0.0, 0.0, 0.0, 0.0, 0.0, -0.0, 0.0, 0.0, 0.0, 0.0, 0.0, -0.0, 0.0, 0.0, 0.0, 0.0, -0.0, 0.0, 0.0, 0.0, -0.0, 0.0, 0.0, 0.0, 0.0, 0.0, 0.0, 0.0, 0.0, 0.0, 0.0, 0.0, 0.0, 0.0, 0.0, 0.0, 0.0, 0.0, 0.0, 0.0, 0.0, 0.0, 0.0, 0.0, 0.0, 0.0, 0.06], "structure": {"cell_A": [[0.0, 7.261, 0.0], [-7.292, 0.0, 0.0], [0.0, 0.0, 53.76]], "symbols": "Mn S Mn S Mn S Mn S Mn S Mn S Mn S Mn S Mn S Mn S Mn S Mn S Mn S Mn S Mn S Mn S Mn S Mn S Mn S Mn S Mn S Mn S Mn S Mn S Mn S Mn S Mn S Mn S O Y Y O O O O O O Y Y Ta Ta O O O O O O O Y Y Y Y O O O O O O O Y Y Ta Ta O O O O O O O Y Y Y Y O O O O O O O Y Y Ta Ta O O O O O O O Y Y Y Y O O O O O O O Y Y Ta Ta O O O O O O Y Y O", "substrate_atoms": 56, "positions_from_the_learned_potential_A": [[-3.65, 3.57, 6.86], [-1.82, 5.38, 6.67], [-3.65, 7.2, 6.85], [-1.82, 1.75, 6.67], [-1.82, 5.38, 9.29], [-3.65, 7.2, 9.37], [-1.82, 1.75, 9.29], [-3.65, 3.57, 9.37], [-3.65, 7.2, 11.94], [-1.82, 1.75, 11.94], [-3.65, 3.57, 11.94], [-1.82, 5.38, 11.94], [-1.82, 1.77, 14.52], [-3.65, 3.58, 14.52], [-1.82, 5.4, 14.52], [-3.65, 7.21, 14.52], [-3.65, 3.6, 17.09], [-1.82, 5.41, 17.09], [-3.65, 7.23, 17.09], [-1.82, 1.78, 17.09], [-1.82, 5.41, 19.71], [-3.65, 7.21, 19.72], [-1.83, 1.79, 19.73], [-3.65, 3.62, 19.71], [-3.65, 0.03, 22.3], [-1.78, 1.8, 22.32], [-3.64, 3.57, 22.24], [-1.73, 5.37, 22.44], [-0.0, 3.57, 6.86], [-5.47, 5.38, 6.67], [-0.0, 7.2, 6.85], [-5.47, 1.75, 6.67], [-5.47, 5.38, 9.29], [-0.0, 7.2, 9.37], [-5.47, 1.75, 9.29], [-0.0, 3.57, 9.37], [-7.29, 7.2, 11.94], [-5.47, 1.75, 11.94], [-7.29, 3.57, 11.94], [-5.47, 5.38, 11.94], [-5.47, 1.77, 14.52], [-7.29, 3.58, 14.52], [-5.47, 5.4, 14.52], [-7.29, 7.21, 14.52], [-7.29, 3.6, 17.09], [-5.47, 5.41, 17.09], [-7.29, 7.23, 17.09], [-5.47, 1.78, 17.09], [-5.47, 5.41, 19.71], [-7.29, 7.22, 19.62], [-5.46, 1.79, 19.73], [-7.29, 3.61, 19.64], [-7.29, 0.01, 22.05], [-5.51, 1.8, 22.32], [-7.29, 3.56, 22.16], [-5.56, 5.37, 22.45], [-7.27, 2.74, 47.09], [-1.57, 2.72, 45.78], [-5.67, 2.77, 45.79], [-3.62, 2.75, 45.0], [-1.55, 0.74, 44.7], [-5.69, 4.76, 44.71], [-1.54, 4.73, 44.74], [-5.7, 0.77, 44.74], [-7.26, 2.75, 44.17], [-3.51, 4.46, 43.46], [-3.74, 1.03, 43.46], [-7.24, 4.63, 43.56], [-7.28, 0.87, 43.56], [-7.26, 6.38, 42.72], [-5.79, 1.13, 42.17], [-1.44, 4.36, 42.17], [-5.92, 4.28, 42.12], [-1.3, 1.21, 42.11], [-3.62, 6.38, 42.31], [-3.61, 2.75, 42.1], [-5.57, 6.34, 41.04], [-1.66, 6.41, 41.04], [-5.35, 2.71, 40.68], [-1.88, 2.79, 40.68], [-7.26, 6.38, 39.65], [-7.26, 2.75, 39.56], [-5.01, 0.64, 39.51], [-2.21, 4.85, 39.51], [-5.09, 4.77, 39.49], [-2.14, 0.73, 39.49], [-3.62, 2.75, 38.94], [-7.13, 4.57, 38.2], [-0.11, 0.93, 38.19], [-3.6, 4.56, 38.18], [-3.63, 0.94, 38.18], [-3.62, 6.38, 37.45], [-2.12, 1.13, 36.89], [-5.1, 4.36, 36.89], [-2.25, 4.28, 36.83], [-4.98, 1.22, 36.83], [-7.26, 6.38, 36.82], [-7.26, 2.75, 36.73], [-1.92, 6.34, 35.72], [-5.31, 6.42, 35.71], [-1.67, 2.7, 35.35], [-5.56, 2.79, 35.35], [-3.61, 6.38, 34.34], [-3.61, 2.75, 34.25], [-1.36, 0.64, 34.2], [-5.85, 4.85, 34.19], [-1.45, 4.77, 34.18], [-5.78, 0.73, 34.18], [-7.26, 2.75, 33.63], [-3.48, 4.57, 32.88], [-3.75, 0.93, 32.88], [-7.25, 4.56, 32.87], [-7.27, 0.94, 32.87], [-7.26, 6.38, 32.14], [-5.77, 1.13, 31.57], [-1.46, 4.36, 31.58], [-5.9, 4.28, 31.52], [-1.34, 1.22, 31.52], [-3.61, 6.38, 31.51], [-3.62, 2.75, 31.41], [-5.52, 6.34, 30.39], [-1.71, 6.41, 30.38], [-5.3, 2.71, 30.01], [-1.93, 2.78, 30.01], [-7.26, 6.39, 28.99], [-7.26, 2.76, 28.77], [-4.91, 0.65, 28.99], [-2.23, 4.84, 28.88], [-5.08, 4.78, 28.87], [-2.17, 0.73, 28.92], [-3.62, 2.76, 28.31], [-7.16, 4.68, 27.63], [-0.09, 0.85, 27.61], [-3.6, 4.5, 27.45], [-3.64, 0.98, 27.5], [-3.62, 6.38, 26.87], [-2.03, 1.11, 26.37], [-5.18, 4.41, 26.28], [-2.09, 4.37, 26.26], [-5.26, 1.12, 26.43], [-7.29, 6.4, 26.13], [-1.98, 6.38, 25.24], [-5.29, 6.43, 25.26], [-3.64, 7.05, 24.16]], "relaxed_positions_A": [[-3.65, 3.57, 6.86], [-1.82, 5.38, 6.67], [-3.65, 7.2, 6.85], [-1.82, 1.75, 6.67], [-1.82, 5.38, 9.29], [-3.65, 7.2, 9.37], [-1.82, 1.75, 9.29], [-3.65, 3.57, 9.37], [-3.65, 7.2, 11.94], [-1.82, 1.75, 11.94], [-3.65, 3.57, 11.94], [-1.82, 5.38, 11.94], [-1.82, 1.77, 14.52], [-3.65, 3.58, 14.52], [-1.82, 5.4, 14.52], [-3.65, 7.21, 14.52], [-3.65, 3.6, 17.09], [-1.82, 5.41, 17.09], [-3.65, 7.23, 17.09], [-1.82, 1.78, 17.09], [-1.83, 5.38, 19.75], [-3.65, 7.19, 19.7], [-1.83, 1.75, 19.75], [-3.65, 3.59, 19.7], [-3.64, 0.1, 22.23], [-1.77, 1.82, 22.3], [-3.65, 3.62, 22.2], [-1.72, 5.36, 22.39], [-0.0, 3.57, 6.86], [-5.47, 5.38, 6.67], [-0.0, 7.2, 6.85], [-5.47, 1.75, 6.67], [-5.47, 5.38, 9.29], [-0.0, 7.2, 9.37], [-5.47, 1.75, 9.29], [-0.0, 3.57, 9.37], [-7.29, 7.2, 11.94], [-5.47, 1.75, 11.94], [-7.29, 3.57, 11.94], [-5.47, 5.38, 11.94], [-5.47, 1.77, 14.52], [-7.29, 3.58, 14.52], [-5.47, 5.4, 14.52], [-7.29, 7.21, 14.52], [-7.29, 3.6, 17.09], [-5.47, 5.41, 17.09], [-7.29, 7.23, 17.09], [-5.47, 1.78, 17.09], [-5.46, 5.38, 19.75], [-7.29, 7.2, 19.62], [-5.46, 1.75, 19.75], [-7.29, 3.59, 19.61], [-7.29, 0.06, 22.03], [-5.52, 1.82, 22.3], [-7.29, 3.59, 22.1], [-5.57, 5.36, 22.39], [-7.27, 2.75, 47.07], [-1.57, 2.73, 45.76], [-5.67, 2.78, 45.77], [-3.62, 2.75, 44.98], [-1.55, 0.74, 44.68], [-5.69, 4.76, 44.69], [-1.54, 4.73, 44.72], [-5.7, 0.77, 44.72], [-7.26, 2.75, 44.15], [-3.51, 4.47, 43.44], [-3.74, 1.03, 43.44], [-7.24, 4.63, 43.54], [-7.28, 0.87, 43.54], [-7.26, 6.38, 42.7], [-5.79, 1.14, 42.15], [-1.44, 4.37, 42.15], [-5.92, 4.29, 42.1], [-1.3, 1.22, 42.09], [-3.62, 6.38, 42.29], [-3.61, 2.75, 42.08], [-5.57, 6.35, 41.02], [-1.66, 6.42, 41.02], [-5.35, 2.71, 40.66], [-1.88, 2.79, 40.66], [-7.26, 6.39, 39.63], [-7.26, 2.75, 39.54], [-5.01, 0.65, 39.49], [-2.21, 4.85, 39.49], [-5.09, 4.77, 39.47], [-2.14, 0.73, 39.47], [-3.62, 2.75, 38.92], [-7.13, 4.57, 38.18], [-0.11, 0.94, 38.17], [-3.6, 4.56, 38.17], [-3.63, 0.94, 38.16], [-3.62, 6.38, 37.43], [-2.12, 1.14, 36.87], [-5.1, 4.37, 36.87], [-2.25, 4.28, 36.81], [-4.98, 1.22, 36.81], [-7.26, 6.38, 36.8], [-7.26, 2.75, 36.71], [-1.92, 6.34, 35.7], [-5.31, 6.42, 35.69], [-1.67, 2.71, 35.33], [-5.56, 2.8, 35.33], [-3.61, 6.39, 34.32], [-3.61, 2.75, 34.23], [-1.36, 0.65, 34.18], [-5.85, 4.85, 34.17], [-1.45, 4.77, 34.16], [-5.78, 0.73, 34.16], [-7.26, 2.75, 33.61], [-3.48, 4.57, 32.86], [-3.75, 0.94, 32.86], [-7.25, 4.56, 32.85], [-7.27, 0.94, 32.85], [-7.26, 6.38, 32.12], [-5.77, 1.14, 31.56], [-1.46, 4.37, 31.56], [-5.9, 4.28, 31.5], [-1.34, 1.22, 31.5], [-3.61, 6.38, 31.49], [-3.62, 2.75, 31.39], [-5.53, 6.34, 30.4], [-1.71, 6.42, 30.38], [-5.3, 2.71, 30.0], [-1.93, 2.79, 30.0], [-7.25, 6.4, 28.99], [-7.26, 2.77, 28.76], [-4.91, 0.65, 28.97], [-2.24, 4.85, 28.87], [-5.08, 4.78, 28.86], [-2.16, 0.74, 28.9], [-3.62, 2.76, 28.27], [-7.15, 4.68, 27.64], [-0.1, 0.86, 27.62], [-3.6, 4.52, 27.45], [-3.64, 0.98, 27.49], [-3.62, 6.39, 26.82], [-2.03, 1.1, 26.35], [-5.2, 4.44, 26.27], [-2.09, 4.38, 26.25], [-5.25, 1.12, 26.41], [-7.29, 6.4, 26.14], [-1.96, 6.38, 25.22], [-5.31, 6.44, 25.24], [-3.64, 7.01, 24.09]], "largest_force_eV_per_A": 0.069}, "notes_on_the_results": {"warnings": ["Y₃TaO₇'s bare levels, and so the dipole, are those of its partly filled plane, and may be far from a real surface's. So may the line-up, where the crystals hardly bond."]}, "run_times": ["structure search with the learned potential PET-MAD and D3 (144 atoms): 256 s on 16 vCPUs (AMD EPYC).", "r²SCAN+rVV10 potentials and edges of a bulk crystal in our DFT code, 2 runs (4 to 22 atoms): 8 to 15 s each on 16 vCPUs (AMD EPYC).", "HSE06 band edges of a bulk crystal in our DFT code (4 atoms): 10 s on 16 vCPUs (Intel Xeon).", "HSE06 band edges of a bulk crystal in our DFT code (22 atoms): 13 s on 60 vCPUs (AMD EPYC).", "r²SCAN+rVV10 relaxation of a slab in our DFT code, 3 runs (56 to 144 atoms): 62 to 975 s each on 16 vCPUs (Intel Xeon).", "r²SCAN+rVV10 single point of a slab in our DFT code (144 atoms): 352 s on 60 vCPUs (Intel Xeon).", "r²SCAN+rVV10 single point of a slab in our DFT code, 2 runs (56 to 88 atoms): 84 to 288 s each on 16 vCPUs (Intel Xeon)."]}